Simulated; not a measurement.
{"material": "Pm-3m TiRe(111) on R-3 MgTiO₃(0001)", "family": "metals on semiconductors and insulators", "design": {"substrate": "MgTiO3", "film": "TiRe", "fit": 1}, "method": "One abrupt interface between two stoichiometric slabs in vacuum, at 0 K, with the film strained to the substrate. Indices are on the axes of each space group's standard setting. Each crystal was relaxed beforehand in r²SCAN+rVV10 in VASP. The learned potential PET-MAD ranked its faces and endings, and with D3 chose the arrangement, and but for magnetic metals and some other magnets set the film's thinning and inner displacements and each slab's far face, which DFT holds as they are. r²SCAN+rVV10 in our DFT code (PAW, 480 eV, dipole correction) relaxed up to 6 Å on each side of the interface, and the same atoms of each slab alone, for up to three pairs of endings. The values are those of the pair with the highest work of separation less the cost of its two cuts, which is the potential's less what the bare slabs gain in DFT. Band edges are those of the unstrained bulk crystals in HSE06, plus any spin–orbit shift from r²SCAN in VASP, lined up by the atoms' potentials in each slab's middle, and followed to the interface along any field there.", "check_against_measurements": {"summary": "The barriers were compared with published measurements on 249 pairs, whatever face was measured and with a pair's two barriers related by its measured gap, and were 0.45 eV off for electrons and 0.53 for holes (root mean square), with the largest misses on wide gaps. Their differences between two substrates under one metal beat predicting none, though for electrons only narrowly without the gaps of over 5 eV, but those between two metals on one substrate didn't: they were 0.44 eV off against 0.38, though 70% of those measured at 0.2 eV or more had the right sign. The works were compared with those of 62 pairs, mostly from liquid drops on ceramics or glass and then raised by 28% (the median by which the solid metals' calculated surface energies exceed their liquids' measured surface tensions), and were 0.76 J/m² too high on average, most of all on nitrides, SiC and diamond, and their differences were worse than predicting none (1.04 against 0.54 J/m²). The dipole is unchecked. Where two metals' barriers were calculated to differ by 0.65 eV or more, the measured difference was typically a third of that, so a ranking of metals is the calculation's, and may not hold in real contacts. The 25 electron barriers that were calculated at 0.6 eV or less, with 1.5 eV or more for holes, were 0.5 eV too low on average. About a fifth of the library was added after this comparison: most of its magnets, ordered alloys and semimetals, every crystal of over 24 atoms, and those with Pr, Nd or a noble gas. Eleven electron barriers with those metals, seven of them Cr's, were then 0.77 eV off, or 0.43 without Cr on BN, which was 2.2 eV too low. Three more were stopped unfinished.", "properties": {"electron barrier": {"bar": "missed, with an error in a change of substrate of 0.63 eV, against a bar of 0.40 and 1.31 for predicting no change", "least_change_taken_as_resolved": "0.65 eV"}, "hole barrier": {"bar": "missed, with an error in a change of substrate of 0.80 eV, against a bar of 0.40 and 1.71 for predicting no change", "least_change_taken_as_resolved": "0.8 eV"}}, "failed": {"a barrier's change between two metals on one substrate": "an error of 0.44 eV, against a bar of 0.40 and 0.38 for predicting no change", "work of separation": "an error in a change of 1.04 J/m², against a bar of 0.45 and 0.54 for predicting no change"}}, "known_limit": "Against measurements of liquid metals on crystals with a gap, this method's works of separation did worse than predicting no change. They are those of ideal, clean faces, and can be many times the measured ones, above all on diamond, SiC and nitrides. Our DFT code often warns that a k-mesh, which is shifted off Γ, lacks the crystal's symmetry. For 107 bulk crystals with that warning, the HSE06 gaps were within 0.1 eV of VASP's. Its effect on the slabs is untested.", "warnings": ["Nothing tests how far the two crystals would react in time, or whether this interface could be grown. Other faces, endings or oxygen contents can give very different values."], "caution": "Some of these results are doubtful; see the notes after them.", "substrate": {"formula": "MgTiO3", "space_group": "R-3", "lattice_lengths_A": [5.045, 5.045, 13.805], "face": "(0001)", "cells_in_the_ending": 1, "outer_planes_before_relaxing": "Mg, O₃ at 0.9 Å, Ti at 1.7 Å, Ti at 2.3 Å", "on_the_relaxed_bare_face": "each element's outermost atom lies at a depth of 0.0 Å for Mg, 0.3 Å for O and 1.1 Å for Ti", "hse06_gap_eV": 5.27, "r2scan_rvv10_gap_without_spin_orbit_coupling_eV": 4.02, "spin_orbit_coupling_included": false, "bare_ionisation_energy_eV": 6.84, "bare_electron_affinity_eV": 1.57}, "film": {"formula": "TiRe", "space_group": "Pm-3m", "lattice_lengths_A": [3.097, 3.097, 3.097], "face": "(111)", "cells_in_the_ending": 1, "outer_planes_before_relaxing": "Ti, Re at 0.9 Å, Ti at 1.8 Å, Re at 2.7 Å", "on_the_relaxed_bare_face": "each element's outermost atom lies at a depth of 0.0 Å for Ti and 0.8 Å for Re", "note": "The lattice lengths are the unstrained crystal's, and the bare levels the strained film's.", "bare_work_function_eV": 3.75}, "fit": "4 cells of TiRe(111) on 3 of MgTiO₃(0001), with [01-1] along [10-10], in 66.1 Å² and 176 atoms; the film is strained by −0.2% and −0.2% in the plane and +0.4% along its normal", "values": {"electron_barrier_eV": 0.98, "hole_barrier_eV": 4.28, "work_of_separation_J_per_m2": 1.6, "shortest_distance_across_A": 2.03, "interface_dipole_eV": 1.2}, "standard_errors": {}, "definitions": {"electron_barrier_eV": "The substrate's conduction edge less the Fermi level.", "hole_barrier_eV": "The Fermi level less the substrate's valence edge.", "work_of_separation_J_per_m2": "The energy to part the interface into two relaxed slabs, with the film still strained.", "shortest_distance_across_A": "The shortest distance between an atom of the substrate and one of the film.", "interface_dipole_eV": "How far joining raises the film's levels against the substrate's, from where a common vacuum level puts them."}, "search": ["the learned potential PET-MAD, with D3's dispersion, relaxed 32 placings of 2 pairs of endings, and has a work of separation of 2.14 J/m² for this one", "MgTiO₃ ends, before relaxing and in one cell of its face, in Mg, O₃ at 0.9 Å, Ti at 1.7 Å, Ti at 2.3 Å", "TiRe ends, before relaxing and in one cell of its face, in Ti, Re at 0.9 Å, Ti at 1.8 Å, Re at 2.7 Å"], "other_endings": ["in the same DFT with TiRe ending in Re, Ti at 0.9 Å, Re at 1.8 Å, Ti at 2.7 Å, which ranks 0.13 J/m² behind: electron barrier 0.62 eV, hole barrier 4.65 eV, dipole +2.24 eV and work of separation 1.47 J/m², with a bare work function of 4.43 eV for TiRe and Re–O nearest across (its joined cell's furthest atom, of Mg, moved 1.51 Å; less sure, for a rearranged joined cell)"], "bonding": "shortest distance across 2.03 Å (Ti–O, the film's atom first); contacts within 1.17 times their covalent radii and 0.7 Å of both atoms' shortest: Ti–O 7.6 per nm² at 2.03–2.62 Å, Re–Mg 6.0 per nm² at 2.73–3.12 Å, Ti–Mg 4.5 per nm² at 2.78–3.16 Å", "structure": {"cell_A": [[0.0, 8.738, 0.0], [-7.567, -4.369, 0.0], [0.0, 0.0, 43.2]], "symbols": "Mg O O O Ti Ti O O O Mg Mg O O O Ti Ti O O O Mg Mg O O O Ti Ti O O O Mg Mg O O O Ti Ti O O O Mg Mg O O O Ti Ti O O O Mg Mg O O O Ti Ti O O O Mg Mg O O O Ti Ti O O O Mg Mg O O O Ti Ti O O O Mg Mg O O O Ti Ti O O O Mg Mg O O O Ti Ti O O O Mg Mg O O O Ti Ti O O O Mg Mg O O O Ti Ti O O O Mg Re Ti Re Ti Re Ti Re Ti Re Ti Re Ti Re Ti Re Ti Re Ti Re Ti Re Ti Re Ti Re Ti Re Ti Re Ti Re Ti Re Ti Re Ti Re Ti Re Ti Re Ti Re Ti Re Ti Re Ti Re Ti Re Ti Re Ti Re Ti", "substrate_atoms": 120, "positions_from_the_learned_potential_A": [[-5.05, -0.0, 6.7], [-3.41, 2.73, 7.03], [-0.98, 1.59, 7.03], [-3.18, 0.05, 7.03], [-5.05, 2.91, 7.85], [-2.53, 1.46, 8.36], [-4.2, 1.59, 9.23], [-6.61, 2.84, 9.23], [-4.32, 4.31, 9.23], [-2.52, 4.37, 10.18], [-5.04, 2.91, 10.72], [-0.84, 1.29, 11.64], [-3.51, 0.08, 11.64], [-3.22, 2.99, 11.64], [-2.52, 1.46, 12.45], [-2.52, 4.37, 13.06], [-1.68, 0.17, 13.86], [-4.06, 1.37, 13.86], [-1.83, 2.83, 13.86], [-5.04, 2.91, 14.76], [-2.52, 1.46, 15.35], [-5.89, 4.2, 16.25], [-3.51, 3.0, 16.25], [-5.74, 1.54, 16.25], [-5.04, 0.0, 17.05], [-5.04, 2.91, 17.66], [-6.73, 3.08, 18.46], [-4.06, 4.28, 18.46], [-4.35, 1.37, 18.46], [-2.53, 1.46, 19.33], [-5.05, -0.01, 19.92], [-3.38, 2.77, 20.87], [-0.96, 1.54, 20.87], [-3.25, 0.09, 20.88], [-5.04, 2.96, 21.74], [-2.51, 1.44, 22.22], [-4.16, 1.71, 23.16], [-6.67, 2.85, 22.96], [-4.35, 4.26, 23.13], [-2.43, 4.49, 23.46], [-0.0, -0.0, 6.7], [-5.94, -1.64, 7.03], [-3.5, 5.96, 7.03], [-5.71, 4.42, 7.03], [-0.0, 2.91, 7.85], [-5.05, -2.91, 8.36], [-6.72, -2.78, 9.23], [-1.57, 2.84, 9.23], [-6.85, -0.06, 9.23], [-5.05, 0.0, 10.18], [-0.0, 2.91, 10.72], [-3.36, 5.66, 11.64], [-6.03, 4.45, 11.64], [-5.74, -1.37, 11.64], [-5.04, 5.82, 12.45], [-5.04, -0.0, 13.06], [-4.2, 4.53, 13.86], [-6.58, -3.0, 13.86], [-4.35, -1.54, 13.86], [-0.0, 2.91, 14.76], [-5.04, 5.82, 15.35], [-0.84, 4.2, 16.25], [-6.03, -1.37, 16.25], [-0.7, 1.54, 16.25], [-7.57, 4.37, 17.05], [-0.0, 2.91, 17.66], [-1.68, 3.08, 18.46], [-6.58, -0.08, 18.46], [-6.87, -2.99, 18.46], [-5.04, 5.82, 19.36], [-7.56, -4.35, 19.92], [-5.87, -1.6, 20.99], [-3.49, 5.89, 20.93], [-5.73, 4.48, 20.88], [-0.05, 2.88, 21.78], [-5.11, -2.93, 22.3], [-6.73, -2.79, 23.16], [-1.56, 2.82, 23.01], [-6.95, 0.06, 23.23], [-5.04, 0.1, 23.87], [-2.53, 4.37, 6.7], [-0.89, 7.1, 7.03], [-6.02, 1.59, 7.03], [-0.66, 4.42, 7.03], [-2.53, -1.46, 7.85], [-0.0, 5.82, 8.36], [-1.67, 5.96, 9.23], [-4.09, -1.53, 9.23], [-1.8, -0.06, 9.23], [-0.0, 0.0, 10.18], [-2.52, -1.46, 10.72], [-5.89, 1.29, 11.64], [-0.98, 4.45, 11.64], [-0.7, 7.36, 11.64], [-7.57, 1.46, 12.45], [-0.0, 8.74, 13.06], [-6.73, 0.17, 13.86], [-1.54, 5.74, 13.86], [-6.87, 2.83, 13.86], [-2.52, 7.28, 14.76], [-7.57, 1.46, 15.35], [-3.36, -0.17, 16.25], [-0.98, 7.37, 16.25], [-3.22, 5.91, 16.25], [-2.52, 4.37, 17.05], [-2.52, 7.28, 17.66], [-4.2, -1.29, 18.46], [-1.54, -0.08, 18.46], [-1.83, 5.74, 18.46], [-0.0, 5.83, 19.25], [-2.52, 4.36, 19.91], [-0.87, 7.13, 20.76], [-5.97, 1.53, 20.83], [-0.68, 4.4, 20.86], [-2.5, 7.29, 21.65], [-7.46, 1.49, 22.05], [-1.57, 6.1, 22.95], [-4.09, -1.61, 23.25], [-1.88, -0.04, 23.07], [-0.8, 7.46, 24.16], [-6.21, 2.73, 36.5], [-7.47, 0.55, 35.85], [-1.17, 7.1, 35.18], [-6.21, 2.73, 34.08], [-7.47, 0.55, 33.23], [-1.17, 7.1, 32.32], [-6.21, 2.73, 31.43], [-7.47, 0.55, 30.53], [-1.17, 7.11, 29.64], [-6.22, 2.74, 28.75], [-7.47, 0.55, 27.84], [-1.17, 7.13, 26.97], [-6.28, 2.76, 26.09], [-7.51, 0.39, 25.21], [-2.43, 0.55, 36.5], [-3.69, -1.64, 35.85], [-4.95, 0.55, 35.18], [-2.43, 0.55, 34.08], [-3.69, -1.64, 33.23], [-4.95, 0.55, 32.32], [-2.43, 0.55, 31.43], [-3.69, -1.63, 30.53], [-4.94, 0.56, 29.63], [-2.42, 0.56, 28.72], [-3.66, -1.63, 27.85], [-4.9, 0.59, 26.92], [-2.42, 0.54, 25.97], [-3.64, -1.84, 25.24], [-6.21, -1.64, 36.5], [-7.47, -3.82, 35.85], [-1.17, 2.73, 35.18], [-6.21, -1.64, 34.08], [-7.47, -3.82, 33.23], [-1.17, 2.73, 32.32], [-6.21, -1.63, 31.43], [-7.47, -3.82, 30.53], [-1.17, 2.72, 29.65], [-6.21, -1.63, 28.83], [-7.47, -3.79, 27.8], [-1.22, 2.7, 26.98], [-6.14, -1.57, 26.3], [-7.16, -3.32, 25.05], [-2.43, 4.91, 36.5], [-3.69, 2.73, 35.85], [-4.95, 4.91, 35.18], [-2.43, 4.92, 34.08], [-3.69, 2.73, 33.23], [-4.95, 4.92, 32.32], [-2.43, 4.92, 31.43], [-3.69, 2.73, 30.53], [-4.95, 4.91, 29.67], [-2.43, 4.9, 28.8], [-3.72, 2.71, 27.78], [-4.95, 4.9, 27.04], [-2.44, 4.84, 26.19], [-4.1, 2.85, 24.97]], "relaxed_positions_A": [[-5.05, -0.0, 6.7], [-3.41, 2.73, 7.03], [-0.98, 1.59, 7.03], [-3.18, 0.05, 7.03], [-5.05, 2.91, 7.85], [-2.53, 1.46, 8.36], [-4.2, 1.59, 9.23], [-6.61, 2.84, 9.23], [-4.32, 4.31, 9.23], [-2.52, 4.37, 10.18], [-5.04, 2.91, 10.72], [-0.84, 1.29, 11.64], [-3.51, 0.08, 11.64], [-3.22, 2.99, 11.64], [-2.52, 1.46, 12.45], [-2.52, 4.37, 13.06], [-1.68, 0.17, 13.86], [-4.06, 1.37, 13.86], [-1.83, 2.83, 13.86], [-5.04, 2.91, 14.76], [-2.52, 1.46, 15.35], [-5.89, 4.2, 16.25], [-3.51, 3.0, 16.25], [-5.74, 1.54, 16.25], [-5.04, 0.0, 17.05], [-5.04, 2.91, 17.66], [-6.73, 3.08, 18.46], [-4.06, 4.28, 18.46], [-4.35, 1.37, 18.46], [-2.54, 1.46, 19.37], [-5.06, -0.02, 19.95], [-3.41, 2.74, 20.86], [-0.96, 1.54, 20.86], [-3.26, 0.08, 20.87], [-5.07, 2.99, 21.77], [-2.55, 1.44, 22.22], [-4.17, 1.69, 23.21], [-6.68, 2.85, 22.92], [-4.33, 4.29, 23.07], [-2.44, 4.49, 23.55], [-0.0, -0.0, 6.7], [-5.94, -1.64, 7.03], [-3.5, 5.96, 7.03], [-5.71, 4.42, 7.03], [-0.0, 2.91, 7.85], [-5.05, -2.91, 8.36], [-6.72, -2.78, 9.23], [-1.57, 2.84, 9.23], [-6.85, -0.06, 9.23], [-5.05, 0.0, 10.18], [-0.0, 2.91, 10.72], [-3.36, 5.66, 11.64], [-6.03, 4.45, 11.64], [-5.74, -1.37, 11.64], [-5.04, 5.82, 12.45], [-5.04, 0.0, 13.06], [-4.2, 4.53, 13.86], [-6.58, -3.0, 13.86], [-4.35, -1.54, 13.86], [0.0, 2.91, 14.76], [-5.04, 5.82, 15.35], [-0.84, 4.2, 16.25], [-6.03, -1.37, 16.25], [-0.7, 1.54, 16.25], [-7.57, 4.37, 17.05], [0.0, 2.91, 17.66], [-1.68, 3.08, 18.46], [-6.58, -0.08, 18.46], [-6.87, -2.99, 18.46], [-5.04, 5.82, 19.4], [-7.56, -4.36, 19.95], [-5.88, -1.59, 21.0], [-3.5, 5.91, 20.92], [-5.74, 4.48, 20.88], [-0.06, 2.86, 21.81], [-5.1, -2.9, 22.32], [-6.73, -2.77, 23.19], [-1.6, 2.83, 22.99], [-6.98, 0.07, 23.27], [-5.06, 0.06, 23.86], [-2.53, 4.37, 6.7], [-0.89, 7.1, 7.03], [-6.02, 1.59, 7.03], [-0.66, 4.42, 7.03], [-2.53, -1.46, 7.85], [-0.0, 5.82, 8.36], [-1.67, 5.96, 9.23], [-4.09, -1.53, 9.23], [-1.8, -0.06, 9.23], [-0.0, 0.0, 10.18], [-2.52, -1.46, 10.72], [-5.89, 1.29, 11.64], [-0.98, 4.45, 11.64], [-0.7, 7.36, 11.64], [-7.57, 1.46, 12.45], [0.0, 8.74, 13.06], [-6.73, 0.17, 13.86], [-1.54, 5.74, 13.86], [-6.87, 2.83, 13.86], [-2.52, 7.28, 14.76], [-7.57, 1.46, 15.35], [-3.36, -0.17, 16.25], [-0.98, 7.37, 16.25], [-3.22, 5.91, 16.25], [-2.52, 4.37, 17.05], [-2.52, 7.28, 17.66], [-4.2, -1.29, 18.46], [-1.54, -0.08, 18.46], [-1.83, 5.74, 18.46], [-0.0, 5.82, 19.29], [-2.53, 4.35, 19.96], [-0.88, 7.11, 20.74], [-5.98, 1.53, 20.83], [-0.67, 4.39, 20.86], [-2.48, 7.29, 21.66], [-7.47, 1.45, 22.06], [-1.57, 6.1, 22.98], [-4.08, -1.62, 23.28], [-1.88, -0.05, 23.02], [-0.74, 7.52, 24.12], [-6.17, 2.77, 36.57], [-7.43, 0.59, 35.92], [-1.13, 7.14, 35.25], [-6.17, 2.78, 34.15], [-7.43, 0.59, 33.3], [-1.13, 7.15, 32.39], [-6.17, 2.78, 31.5], [-7.43, 0.59, 30.6], [-1.12, 7.15, 29.7], [-6.17, 2.77, 28.8], [-7.45, 0.59, 27.91], [-1.11, 7.18, 26.99], [-6.25, 2.78, 26.16], [-7.49, 0.43, 25.31], [-2.39, 0.59, 36.57], [-3.65, -1.59, 35.92], [-4.91, 0.59, 35.25], [-2.39, 0.59, 34.15], [-3.65, -1.59, 33.3], [-4.91, 0.59, 32.39], [-2.39, 0.59, 31.5], [-3.65, -1.59, 30.6], [-4.91, 0.59, 29.7], [-2.39, 0.58, 28.78], [-3.6, -1.61, 27.91], [-4.88, 0.57, 26.97], [-2.39, 0.56, 26.04], [-3.57, -1.8, 25.3], [-6.17, -1.59, 36.57], [-7.43, -3.78, 35.92], [-1.13, 2.77, 35.25], [-6.17, -1.59, 34.15], [-7.43, -3.78, 33.3], [-1.13, 2.78, 32.39], [-6.17, -1.59, 31.5], [-7.43, -3.77, 30.6], [-1.15, 2.77, 29.7], [-6.18, -1.6, 28.86], [-7.44, -3.75, 27.87], [-1.21, 2.73, 27.01], [-6.11, -1.55, 26.32], [-7.16, -3.26, 25.11], [-2.39, 4.96, 36.57], [-3.65, 2.78, 35.92], [-4.91, 4.96, 35.25], [-2.39, 4.96, 34.15], [-3.65, 2.78, 33.3], [-4.91, 4.96, 32.39], [-2.39, 4.96, 31.5], [-3.65, 2.78, 30.6], [-4.92, 4.95, 29.71], [-2.39, 4.95, 28.85], [-3.69, 2.74, 27.86], [-4.92, 4.92, 27.05], [-2.42, 4.86, 26.26], [-4.03, 2.66, 25.11]], "largest_force_eV_per_A": 0.068}, "notes_on_the_results": {"warnings": ["The joined cell has rearranged, moving an atom of Mg in MgTiO₃ by 1.4 Å, and another search could end elsewhere."]}, "run_times": ["structure search with the learned potential PET-MAD and D3 (176 atoms): 267 s on 16 vCPUs (Intel Xeon).", "r²SCAN+rVV10 potentials and edges of a bulk crystal in our DFT code (10 atoms): 5 s on 16 vCPUs (AMD EPYC).", "HSE06 band edges of a bulk crystal in our DFT code (10 atoms): 7 s on 16 vCPUs (AMD EPYC).", "r²SCAN+rVV10 relaxation of a slab in our DFT code, 5 runs (56 to 176 atoms): 33 to 399 s each on 16 vCPUs (AMD EPYC).", "r²SCAN+rVV10 single point of a slab in our DFT code, 5 runs (56 to 176 atoms): 21 to 475 s each on 16 vCPUs (AMD EPYC)."]}